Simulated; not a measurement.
{"property": "binding of a point defect to a dislocation", "host": "Ru", "host_structure": "hcp", "dislocation": "basal ⟨a⟩ edge dislocation", "burgers_vector": "1/3⟨11-20⟩, 2.69 Å long", "line": "⟨1-100⟩", "glide_plane": "(0001)", "defect": "Ta in place of Ru", "series": ["Substitutes for Ru, and its vacancy, at the basal ⟨a⟩ edge dislocation in Ru, by defect", "Ta in place of Ru at the dislocations of Ru, by dislocation", "Substitutional Ta at the basal ⟨a⟩ edge dislocation in hcp elements, by host"], "definition": "The defect's energy in the perfect crystal less that at its best place found at the core, each over the same cell without it, so that a positive value means attraction. The defect is defined by the atoms added and removed, and may take any shape.", "cell": "A periodic cell of 744 atoms, 9.3 Å long along the line, has two straight dislocations of opposite sign. Each lies 23 Å from the nearest other, and the cell was strained to cancel its mean normal stresses across the line, which leaves shear stresses of up to 1.7 GPa. Like dislocations repeat every 42 Å on a glide plane, which makes a split or spread core narrower than a lone one. One dislocation takes the defect.", "method": "Plane-wave PAW DFT in our DFT code, at 0 K, with no vibrations or spin–orbit coupling. Every run has a cutoff of 330 eV (the middle of its fade, and below the program's default for many elements), with our DFT code's larger frozen core for Ru, and Gaussian smearing of 0.25 eV. PBEsol relaxed the structures, at its own lattice. The values in r²SCAN and RPBE are single points on those, scaled to each one's own volume. Each supercell's energy follows our DFT code's search for lower electronic states, magnetic ones included. The reference is a perfect supercell of 256 atoms with the same length along the line. Forces are under 0.02 eV/Å, with the atoms over 11 Å across the line from the defect held, on a 1×1×2 k-mesh that is shifted by a quarter step. Half-shifted meshes of 2×3×7 and 3×3×7 in the two cells, run from the same moments with no new search, change PBEsol's binding by +0.00 eV, which is added to each method's value. They also decide between places within 0.08 eV.", "search": "At the core the learned potential PET-MAD made 47 relaxations, from unlike sites and from random leaps. DFT relaxed 6 structures: the lowest of those and some sites picked for their strain or bonding. The perfect crystal was searched likewise, with 1 in DFT.", "known_errors": "This kind of calculation narrowly missed its check against measurements. r²SCAN gave 9 of 13 bindings within a factor of 1.5 (median error 18%), while H in Al, N in Fe, O in Ta and Ag in Al were 36 to 70% too weak. Differences between like cases had 13 of 16 signs right, but a median error of 53%, where 50% was allowed. That covers only the hosts Al, Fe, Ni, Cu, Ag, Ta and W. In a test with embedded-atom potentials, this cell bound a vacancy 35% more strongly in Mg and 9% more strongly in Zr than a cell over twice as wide. In 5 DFT repeats, a line at least half as long again changed the binding by 0.015 eV (3%) on average. In 11 random cases, a search twice as wide and from another seed changed none by over 0.03 eV (3%). On nine bindings in Al, Cu, Mo and W, eight of them in smaller cells, r²SCAN in VASP differed by 0.012 eV (2%) on average, and by at most 0.035 eV (9%). On 27 in Al, Nb and Ta it differed by 0.029 eV (4%) on average, and most for Fe, whose moments differed too: by 0.12 eV (14%) in Ta, and by 0.23 eV in Nb, where our DFT code found no binding. In 58 tests of r²SCAN, PBEsol and RPBE on small cells, these settings gave forces within 0.5% of those at 600 eV with the default cores.", "binding_energy_eV": {"PBEsol": 1.14, "r²SCAN": 1.17, "RPBE": 1.04}, "agreement": "All find attraction. They span 0.13 eV, or 12% of their mean size.", "by_place": {"about": "PBEsol's binding at each unlike place that it relaxed, on the relaxations' mesh, plus the finer meshes' change of the best place's binding. So the other rows can be 0.1 eV off.", "columns": ["x from the core's middle (Å)", "y", "the clean site's volume (% over the crystal's)", "nearest atoms", "binding (eV)"], "rows": [[0.3, 1.8, 8.9, "10 Ru at 2.51–3.04 Å", 1.14], [-1.2, 1.8, 11.2, "11 Ru at 2.53–3.10 Å", 1.01], [3.2, 1.8, 12.0, "13 Ru at 2.60–3.15 Å", 0.81], [8.3, -10.9, -0.2, "12 Ru at 2.66–2.72 Å", 0.0, "between the dislocations"], [-3.5, -0.3, -2.5, "11 Ru at 2.51–2.76 Å", -0.02], [-2.3, -2.5, -5.0, "12 Ru at 2.58–2.75 Å", -0.4]]}, "structures_in_PBEsol": {"about": "Of the main states. Atoms are given in Å from the guest, with z along the line, and at the core y normal to (0001). The crystal's nearest neighbours are 2.66 Å apart. A Löwdin charge depends on its basis, and suits only a comparison of the two places.", "clean_core": {"atoms_unlike_the_crystal's_by_common_neighbour_analysis_in_4.66_ang_of_line": {"fcc": 4, "other": 10}}, "at_the_core": {"ang_from_the_core's_middle": 1.8, "side": "away from the extra half-plane (stretched)", "clean_site's_Voronoi_volume_percent_over_the_crystal's": 8.9, "nearest_atoms": "10 Ru at 2.51–3.04 Å", "ang_off_its_site": 0.18, "host_atoms_that_moved_over_0.3_bonds": 0, "Lowdin_charge_e": 0.21, "moment_added_to_the_cell_muB": 0.0, "atoms": ["Ta 0.00 0.00 0.00", "Ru 0.00 2.00 1.53", "Ru -0.05 -2.27 -1.17", "Ru -1.50 2.03 -0.88", "Ru 1.52 2.04 -0.87", "Ru 1.18 -2.31 1.23", "Ru 1.83 -0.04 2.24", "Ru -1.25 -2.32 1.23", "Ru -1.84 -0.07 2.27", "Ru -1.83 -0.08 -2.42", "Ru 1.80 -0.05 -2.44", "Ru -3.17 0.03 -0.12", "Ru 3.21 0.02 -0.13", "Ru 2.42 -2.25 -1.07", "Ru -2.51 -2.28 -1.07", "Ru 0.00 1.97 -3.16", "Ru -2.95 2.10 1.45", "Ru 2.96 2.11 1.43"]}, "in_the_perfect_crystal": {"nearest_atoms": "12 Ru at 2.66–2.72 Å", "ang_off_its_site": 0.0, "host_atoms_that_moved_over_0.3_bonds": 0, "Lowdin_charge_e": 0.14, "moment_added_to_the_cell_muB": 0.0, "atoms": ["Ta 0.00 0.00 0.00", "Ru 0.00 2.15 1.57", "Ru 0.00 -2.15 1.57", "Ru -1.36 -2.15 -0.79", "Ru 1.36 -2.15 -0.79", "Ru -1.36 2.15 -0.79", "Ru 1.36 2.15 -0.79", "Ru -1.37 0.00 2.35", "Ru -1.35 0.00 -2.36", "Ru 1.37 0.00 2.35", "Ru 1.36 0.00 -2.36", "Ru -2.72 0.00 0.01", "Ru 2.72 0.00 0.01", "Ru 2.69 -2.12 1.55", "Ru 2.69 2.12 1.55", "Ru -2.69 -2.12 1.55", "Ru -2.69 2.12 1.55", "Ru 0.00 -2.12 -3.11", "Ru 0.00 2.12 -3.11"]}}, "run_times": ["PBEsol relaxation of the host alone in the dipole's cell, with a search for lower electronic states, in our DFT code (744 atoms): 293 s on one H200.", "a search of a defect's sites and shapes, with the learned potential PET-MAD, 2 runs (256 to 744 atoms): 76 to 331 s each on 16 vCPUs (AMD EPYC, Intel Xeon).", "PBEsol relaxation of the defect in the dipole's cell, with a search for lower electronic states, in our DFT code, 2 runs (744 atoms): 224 to 226 s each on one H100.", "PBEsol relaxation of the defect in the dipole's cell, with a search for lower electronic states, in our DFT code, 4 runs (744 atoms): 196 to 214 s each on one H200.", "PBEsol single point of the host alone in the dipole's cell, on a finer mesh, in our DFT code (744 atoms): 172 s on one H200.", "PBEsol single point of the defect in the dipole's cell, on a finer mesh, in our DFT code (744 atoms): 179 s on one H200.", "r²SCAN single point of the defect in the dipole's cell, with a search for lower electronic states, in our DFT code (744 atoms): 377 s on one H100.", "r²SCAN single point of the host alone in the dipole's cell, with a search for lower electronic states, in our DFT code (744 atoms): 313 s on one H200.", "RPBE single point of the defect in the dipole's cell, with a search for lower electronic states, in our DFT code (744 atoms): 190 s on one H200.", "RPBE single point of the host alone in the dipole's cell, with a search for lower electronic states, in our DFT code (744 atoms): 185 s on one H200.", "PBEsol relaxation of the host alone in the perfect supercell, with a search for lower electronic states, in our DFT code (256 atoms): 671 s on 16 vCPUs (AMD EPYC).", "PBEsol relaxation of the defect in the perfect supercell, with a search for lower electronic states, in our DFT code (256 atoms): 1,171 s on 16 vCPUs (AMD EPYC).", "PBEsol single point of the host alone in the perfect supercell, on a finer mesh, in our DFT code (256 atoms): 28 s on one H200.", "PBEsol single point of the defect in the perfect supercell, on a finer mesh, in our DFT code (256 atoms): 28 s on one H100.", "r²SCAN single point of the defect in the perfect supercell, with a search for lower electronic states, in our DFT code (256 atoms): 1,564 s on 16 vCPUs (AMD EPYC).", "r²SCAN single point of the host alone in the perfect supercell, with a search for lower electronic states, in our DFT code (256 atoms): 1,040 s on 16 vCPUs (AMD EPYC).", "RPBE single point of the defect in the perfect supercell, with a search for lower electronic states, in our DFT code (256 atoms): 925 s on 16 vCPUs (AMD EPYC).", "RPBE single point of the host alone in the perfect supercell, with a search for lower electronic states, in our DFT code (256 atoms): 582 s on 16 vCPUs (AMD EPYC)."]}